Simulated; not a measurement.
{"series": "Selective deposition: each precursor on a layer of BuSH [butanethiol] on W(110), with half a layer of O in threefold hollows (2×1)", "what_changes": "the precursor", "about": "These values are gathered from the members' own records, and the series may have further members that aren't given here. A pair of members is compared in the methods that have both. The methods disagree on it if two put it in opposite orders, each by more than any stated margin, and it's otherwise too close to tell if one is within that margin. Signs are counted likewise. A percentage is null where the mean size is within the margin. Agreement between methods doesn't show that they're right.", "quantities": [{"quantity": "the whole precursor's adsorption energy on the full layer, in eV", "methods_and_checks": ["Plane-wave PAW DFT on slabs in the DFT code. Learned potentials proposed the structures, r²SCAN+rVV10 converged them, and any other method is a single point on those. Energies have no zero-point terms. Each member has the fastest of its searched reactions, by transition-state theory at 250 °C and 10 Pa, so the sort can change along the series. A product can fall back until its by-product leaves, or until a further step uses it up, which is assumed to take a second. An H atom that splits off an arriving molecule on a metal is assumed not to return. The layer is one packing in a small periodic cell, on an ideal slab, and a missing molecule repeats in every cell. A real layer has a range of gaps, and boundaries and dirt, and can spread aside to make room. A co-reactant can also change it, as by hydrolysing a silane's remaining ligands. So these numbers don't say whether a real film grows. No barrier in a layer has been checked against a measurement. Forty cases on layers were searched again, from another seed and with twice the effort. In r²SCAN+rVV10, 76 bound states moved by 0.06 eV on average (5% of the binding), and three were lower by 0.2 to 0.9 eV. 126 reactions' tops moved by 0.15 eV (13% of their mean distance from the gas's level): 12 were lower by 0.2 to 1.3 eV, and 14 higher by 0.2 to 1.0. So the fastest rate at 250 °C moved over a hundredfold on 17 of 75 faces. Both searches share their potentials and their rules for sites, and can miss the same path. These are calculated steps on ideal slabs, and no forecast of whether or where a film grows, even where the methods agree. A rule that we built on such steps called 22 of 50 published cases of selective deposition rightly (44%), where always saying “no selectivity” gets 25."], "members": [{"member": "Hf(NMe₂)₄ [tetrakis(dimethylamido)hafnium]", "r²SCAN+rVV10": -0.65, "rev-vdW-DF2": -0.51, "optB88-vdW": -0.83}, {"member": "MoCl₅ [molybdenum pentachloride]", "note": "It's held by a transfer of charge, with no bond, and so this depends on its coverage.", "r²SCAN+rVV10": -1.49, "rev-vdW-DF2": -1.14}, {"member": "MoO₂Cl₂ [dichlorodioxomolybdenum]", "r²SCAN+rVV10": -0.62, "rev-vdW-DF2": -0.52, "optB88-vdW": -0.69}]}, {"quantity": "the energy of the fastest reaction's top on the full layer, from the reactants, in eV"}, {"quantity": "the whole precursor's adsorption energy on the layer with one molecule missing, in eV", "methods_and_checks": ["Plane-wave PAW DFT on slabs in the DFT code. Learned potentials proposed the structures, r²SCAN+rVV10 converged them, and any other method is a single point on those. Energies have no zero-point terms. Each member has the fastest of its searched reactions, by transition-state theory at 250 °C and 10 Pa, so the sort can change along the series. A product can fall back until its by-product leaves, or until a further step uses it up, which is assumed to take a second. An H atom that splits off an arriving molecule on a metal is assumed not to return. The layer is one packing in a small periodic cell, on an ideal slab, and a missing molecule repeats in every cell. A real layer has a range of gaps, and boundaries and dirt, and can spread aside to make room. A co-reactant can also change it, as by hydrolysing a silane's remaining ligands. So these numbers don't say whether a real film grows. No barrier in a layer has been checked against a measurement. Forty cases on layers were searched again, from another seed and with twice the effort. In r²SCAN+rVV10, 76 bound states moved by 0.06 eV on average (5% of the binding), and three were lower by 0.2 to 0.9 eV. 126 reactions' tops moved by 0.15 eV (13% of their mean distance from the gas's level): 12 were lower by 0.2 to 1.3 eV, and 14 higher by 0.2 to 1.0. So the fastest rate at 250 °C moved over a hundredfold on 17 of 75 faces. Both searches share their potentials and their rules for sites, and can miss the same path. These are calculated steps on ideal slabs, and no forecast of whether or where a film grows, even where the methods agree. A rule that we built on such steps called 22 of 50 published cases of selective deposition rightly (44%), where always saying “no selectivity” gets 25."], "members": [{"member": "Hf(NMe₂)₄ [tetrakis(dimethylamido)hafnium]", "r²SCAN+rVV10": -0.66, "rev-vdW-DF2": -0.53, "optB88-vdW": -0.84}, {"member": "MoCl₅ [molybdenum pentachloride]", "note": "It's held by a transfer of charge, with no bond, and so this depends on its coverage.", "r²SCAN+rVV10": -1.87, "rev-vdW-DF2": -1.4, "optB88-vdW": -1.7}, {"member": "MoO₂Cl₂ [dichlorodioxomolybdenum]", "note": "It binds more strongly beyond a barrier to its entry. It's held by a transfer of charge, with no bond, and so this depends on its coverage.", "r²SCAN+rVV10": -0.78, "rev-vdW-DF2": -0.6, "optB88-vdW": -0.8}]}, {"quantity": "the energy of the fastest reaction's top on the layer with one molecule missing, from the reactants, in eV"}]}